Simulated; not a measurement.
{"formula": "K2VSe2S", "space_group": "P-1", "property": "band gap", "method": {"name": "HSE06, without phonons or spin–orbit coupling, but for the values that name the coupling", "program": "dft", "known_error": "We have no test on such crystals, and in our tests on other compounds of early transition metals HSE06 was usually wider than the measured gap, mostly an edge of absorption, by 0.4 to 1.0 eV."}, "notes": ["Coordinates of k are in the reciprocal axes of the conventional cell."], "structure": {"cell": {"a": 6.789, "b": 7.247, "c": 8.281, "alpha": 74.79, "beta": 69.12, "gamma": 67.54}, "sites": [["K", "2i", 0.0867, 0.1847, 0.1494], ["K", "2i", 0.344, 0.5656, 0.3118], ["V", "2i", 0.381, 0.0487, 0.664], ["Se", "2i", 0.1603, 0.3663, 0.724], ["Se", "2i", 0.3896, 0.8173, 0.909], ["S", "2i", 0.2774, 0.9447, 0.4862]], "relaxed_in": "r²SCAN+rVV10", "starting_structure": "a guess, made by putting other elements into another crystal's structure, and relaxing or resizing it with learned potentials"}, "values": {"band_gap_eV": 2.0, "gap_type": "indirect", "valence_top_at": "zone-boundary point k = (0.5, 0.5, 0.5)", "conduction_bottom_at": "Γ", "least_direct_gap_eV": 2.12, "least_direct_gap_at": "zone-boundary point k = (0.5, 0, 0.5)", "band_gap_with_spin_orbit_eV": 2.0}, "ground_state": {"method": "r²SCAN+rVV10", "program": "dft", "energy_above_hull_meV_per_atom": 2, "band_gap_eV": 0.88, "magnetic_order": "none"}, "notes_on_the_results": {"notes": ["Spin–orbit coupling doesn't change the gap in r²SCAN on this structure, and so is taken not to change HSE06's."]}, "run_times": {"this_property": ["HSE06 single point with band energies (12 atoms, 48 k-points, bands at 5 k-points): 11 s on 32 vCPUs (AMD EPYC).", "r²SCAN single point (12 atoms, 36 k-points): 21 s on 4 vCPUs (Intel Xeon).", "r²SCAN single point (12 atoms, 120 k-points): 16 s on 16 vCPUs (Intel Xeon).", "r²SCAN single point with band energies, 3 runs (12 atoms, 80 k-points): from 12 s (bands at 15 k-points) to 24 s (bands at 203 k-points) on 16 vCPUs (Intel Xeon), summing to 52 s.", "r²SCAN+SOC single point with band energies (12 atoms, 48 k-points, with a search for the band edges over many further k-points): 21 s on 16 vCPUs (Intel Xeon).", "Together these used 31 vCPU-minutes.", "Of these, the runs added for a study of the band edges with spin–orbit coupling (methods run: r²SCAN, r²SCAN+SOC) used 25 vCPU-minutes.", "A calculation may also rest on runs that weren't added for it."]}}